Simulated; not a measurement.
{"reaction": "Rh(acac)(cod) + N2H4 → Rh(NH2NH)(cod) + Hacac", "what": "Protolysis in the gas: the NH2NH of N2H4 takes the place of acac on Rh, and that leaves with its H.", "abbreviations": {"Hacac": "acetylacetone (enol), C5H8O2", "acac": "acetylacetonate, C5H7O2", "cod": "1,5-cyclooctadiene, C8H12"}, "about": "One reaction of two uncharged molecules in the gas. The first is a precursor for atomic layer or chemical vapour deposition, a fragment of one or the product of its earlier exchanges, and the other a co-reactant, etchant, by-product or radical that it may meet. Such reactions run where doses overlap, and are only analogues of those on a surface. The reaction was listed by rule, so the same pair may react faster in another way, and its molecules may never have been made. Each is taken as a monomer, though some, such as BH3 and many of Al's, dimerise. Formulas show which atoms are joined, and no multiple bonds.", "method": {"program": "PySCF 2.15.1, in Gaussian basis sets with density fitting. Elements beyond Kr have scalar-relativistic core potentials, and lighter ones no relativity.", "search": "The learned potential OrbMol-v2 searched each molecule's shapes, conformers and spins. It sought the path from random guesses with the bonds half made, and by drawing the free molecules together, and followed each saddle down on both sides. Isomers of one complex are taken to interconvert freely.", "structures": "The lowest few forms of each molecule and the lowest path's saddles were relaxed in ωB97X-D3(BJ), in def2-TZVP with def2-SVP on C and H. So were that path's intermediates, and the reactants' complex and the deepest one where the potential binds them by over 34 kJ/mol, in one whole spin. That functional also gave the harmonic vibrations (by finite differences), the dipoles, the Mayer bond orders and the Hirshfeld charges, whose free atoms are spherical, spin-restricted Hartree–Fock ones.", "energies": "Single points on those structures in def2-TZVPD, with no counterpoise correction. ωB97M-V is the main method, and each molecule has the spin that is lowest in it. Open shells are unrestricted, and so is a singlet saddle, pair's complex or molecule with a partly filled d shell, where ωB97X-D3(BJ) finds that lower. Those states were tested for stability only in that functional, from which the others start. The d⁰ molecules of Cr, Ru and Os were tested too, unless a doubt says otherwise, but are taken as open shells only where all four functionals prefer that by 8 kJ/mol or more, since exact exchange favours it. Other singlet molecules are restricted and untested. r²SCAN has no exact exchange, and usually puts barriers too low. Spin–orbit coupling is left out, but for the levels of free O, OH and halogen atoms, which are from separate first-order PBE0 runs in our DFT code.", "thermal_terms": "Ideal gases at 1 bar, of rigid rotors with unscaled harmonic vibrations, each in one conformer. The entropy of modes under about 100 cm⁻¹ is damped by Grimme's formula. All the methods share these terms.", "rates": "Transition-state theory from the free reactants over each saddle, with Eckart's tunnelling. That is in series with their meeting, as hard spheres 5 Å across, and with the products' parting, by detailed balance with such a meeting (or for a single product, with its falling apart at kT/h). They're forward rates, in the limit of high pressure, with any complex in a steady state. An error of 10 kJ/mol changes one eightfold at 300 °C. The shared entropies' error can be tenfold too, and isn't in the spread."}, "known_errors": ["Against measurements on small molecules, ωB97M-V missed three of our five marks. Its reaction enthalpies are off by 7 kJ/mol on average (8%) in 27 cases with no transition metal, which passed, and by 20 (24%) in 14 with one, which missed. Its 16 rates of abstraction are off threefold on average, which passed. Its 12 other rates are off twentyfold, and their changes between like cases by 106%, which missed. The worst are its only two of transition metals: Ti(NMe2)4 with NH3 is ten million times too slow, for no known reason, and Fe(CO)4 with H2, which changes spin, 20,000 times too fast. Its 20 activation energies are off by 7 kJ/mol (42%), which missed. In that order CCSD(T), which lacks that Ti case, is off by 6%, 16%, elevenfold, eightfold and 21%. Four more cases have no calculated rate. Nearly all the rates are of silanes and germanes, and none is of Mo, W, Ru, Rh or Ir, nor of an exchange between centres, a silylation, an addition to an oxo or a transfer of O.", "In 47 random cases with a rate, most of them small, a separate search from other random starts gave one over ten times higher in 1 (2%), by 300,000 times, and over ten times lower in 2.", "DFT refines only the potential's lowest saddle for a stage, unless that fails. "], "molecules": {"Rh(acac)(cod)": {"spin": "singlet", "reacting_bonds": ["Rh–O 2.05 Å, order 0.35; summed over that group's 2 donor atoms, 0.70"], "charges_e": ["Rh +0.34"], "dipole_D": 0.47, "symmetry_number": 2}, "N2H4": {"spin": "singlet", "reacting_bonds": ["H–N 1.02 Å, order 0.99"], "dipole_D": 2.04, "symmetry_number": 2}, "Rh(NH2NH)(cod)": {"spin": "singlet", "reacting_bonds": ["Rh–N 1.99 Å, order 0.77; summed over that group's 2 donor atoms, 1.17"], "charges_e": ["Rh +0.28"], "dipole_D": 2.31, "symmetry_number": 1}, "Hacac": {"spin": "singlet", "reacting_bonds": ["H–O 1.01 Å, order 0.86"], "dipole_D": 3.23, "symmetry_number": 1}}, "reaction_enthalpy_at_298_K_kJ_mol": {"ωB97M-V": 103.7, "PW6B95-D3(BJ)": 98.0, "PBE0-D3(BJ)": 92.0, "r²SCAN-D4": 93.5, "range": "11.7 kJ/mol, 12% of their mean size", "signs": "agree"}, "of_which_zero_point_kJ_mol": -2.3, "reaction_entropy_at_298_K_J_mol_K": 25.6, "ωB97M-V_reaction_free_energy_at_1_bar_kJ_mol": {"100 °C": 93.7, "200 °C": 90.6, "300 °C": 87.4, "400 °C": 84.0}, "paths": [{"whole_spin": "singlet", "tries": 224, "path": "The lowest that one search found. A lower one may exist.", "another_search": "Those tries were in two searches, and the other's path is 2.0 powers of ten slower at 300 °C in ωB97M-V.", "stages": [{"imaginary_mode_cm-1": "270i", "enthalpy_over_the_free_reactants_at_298_K_kJ_mol": {"ωB97M-V": 66.6, "PW6B95-D3(BJ)": 66.0, "PBE0-D3(BJ)": 55.4, "r²SCAN-D4": 52.5, "range": "14.1 kJ/mol, 23% of their mean size", "signs": "agree"}, "of_which_zero_point_kJ_mol": -6.4, "entropy_at_298_K_J_mol_K": -170.7, "parting": ["Rh–O 2.60 Å, order 0.13", "H–N 1.40 Å, order 0.30"], "forming": ["Rh–N 2.01 Å, order 0.61; summed over that group's 2 donor atoms, 0.96", "H–O 1.11 Å, order 0.70"], "charge_on_the_first_reactants_atoms_e": -0.15, "structure_Å": "Rh 0.00 0.00 0.00; C -1.95 4.33 -2.79; H -2.85 3.74 -3.02; H -2.23 5.20 -2.18; H -1.53 4.67 -3.74; C -0.94 3.44 -2.10; O -0.61 2.42 -2.82; C -0.48 3.79 -0.84; H -0.92 4.68 -0.40; C 0.63 3.20 -0.13; C 1.08 3.91 1.13; H 0.23 4.34 1.69; H 1.64 3.22 1.77; H 1.74 4.74 0.84; O 1.27 2.21 -0.51; C 0.46 0.25 2.07; H 1.44 0.75 2.09; C 0.46 -1.12 1.76; H 1.43 -1.59 1.56; C -0.68 -2.06 2.14; H -1.16 -1.69 3.07; H -0.27 -3.05 2.39; C -1.72 -2.20 1.02; H -1.42 -3.03 0.36; H -2.71 -2.48 1.43; C -1.82 -0.95 0.16; H -2.23 -1.14 -0.84; C -1.94 0.37 0.67; H -2.39 1.11 0.00; C -2.04 0.69 2.16; H -2.53 -0.15 2.68; H -2.70 1.56 2.30; C -0.66 0.98 2.77; H -0.45 2.06 2.68; H -0.66 0.77 3.86; N 0.09 0.18 -2.00; H -0.34 -0.55 -2.56; H -0.16 1.50 -2.38; N 1.42 -0.22 -1.65; H 1.72 -1.08 -2.08; H 2.06 0.55 -1.79"}], "lowest_complexes_found": [{"what": "the reactants' complex", "enthalpy_over_the_free_reactants_at_298_K_kJ_mol": {"ωB97M-V": -27.3, "PW6B95-D3(BJ)": -26.0, "PBE0-D3(BJ)": -26.2, "r²SCAN-D4": -28.9, "range": "2.9 kJ/mol, 11% of their mean size", "signs": "agree"}, "entropy_at_298_K_J_mol_K": -146.5, "parting": ["Rh–O 2.05 Å, order 0.37; summed over that group's 2 donor atoms, 0.73", "H–N 1.02 Å, order 0.96"], "forming": ["Rh–N 3.42 Å, order 0.06", "H–O 2.33 Å, order 0.00"], "charge_on_the_first_reactants_atoms_e": 0.06}, {"what": "the products' complex", "enthalpy_over_the_free_reactants_at_298_K_kJ_mol": {"ωB97M-V": 65.3, "PW6B95-D3(BJ)": 62.4, "PBE0-D3(BJ)": 55.8, "r²SCAN-D4": 58.7, "range": "9.5 kJ/mol, 16% of their mean size", "signs": "agree"}, "entropy_at_298_K_J_mol_K": -162.1, "parting": ["Rh–O 3.45 Å, order 0.03", "H–N 1.66 Å, order 0.11"], "forming": ["Rh–N 2.01 Å, order 0.66; summed over that group's 2 donor atoms, 1.11", "H–O 1.02 Å, order 0.84"], "charge_on_the_first_reactants_atoms_e": -0.11}]}], "rates": {"°C": [100, 200, 300, 400], "log10_rate_constant_cm3_per_molecule_and_s": {"ωB97M-V": [-24.7, -22.6, -21.2, -20.2], "PW6B95-D3(BJ)": [-24.6, -22.6, -21.2, -20.2], "PBE0-D3(BJ)": [-23.2, -21.4, -20.2, -19.3], "r²SCAN-D4": [-22.8, -21.1, -19.9, -19.1], "range": [1.9, 1.5, 1.3, 1.1]}, "ωB97M-V_log10_chance_per_collision": [-15.3, -13.3, -11.9, -10.9], "ωB97M-V_limited_at_300_°C_by": "a saddle", "ωB97M-V_tunnelling_factor_at_the_highest_saddle": [1.0, 1.0, 1.0, 1.0]}, "run_times": ["search over shapes, conformers and spins, with the learned potential OrbMol-v2, 2 runs (26 to 35 atoms): 118 to 163 s each on 16 vCPUs (AMD EPYC).", "ωB97X-D3(BJ) relaxations and vibrations, and single points in four functionals, in PySCF (35 atoms): 6,096 s on 16 vCPUs (AMD EPYC).", "search over shapes, conformers and spins, with the learned potential OrbMol-v2, 2 runs (6 to 15 atoms): 16 to 67 s each on 4 vCPUs (AMD EPYC).", "ωB97X-D3(BJ) relaxations and vibrations, and single points in four functionals, in PySCF (6 atoms): 35 s on 4 vCPUs (AMD EPYC).", "ωB97X-D3(BJ) relaxations and vibrations, and single points in four functionals, in PySCF, 2 runs (15 to 26 atoms): 399 to 4,237 s each on 8 vCPUs (AMD EPYC).", "search for a reaction's path, with the learned potential OrbMol-v2, 2 runs (41 atoms): 4,700 to 7,531 s each on 16 vCPUs (AMD EPYC).", "ωB97X-D3(BJ) saddle search and vibrations, and single points in four functionals, in PySCF, 2 runs (41 atoms): 7,224 to 16,921 s each on 32 vCPUs (AMD EPYC).", "ωB97X-D3(BJ) relaxation of a complex, its vibrations, and single points in four functionals, in PySCF, 2 runs (41 atoms): 7,218 to 7,670 s each on 32 vCPUs (AMD EPYC)."]}